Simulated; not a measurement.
{"formula": "La11Mn4Ge6", "space_group": "C2/m", "property": "magnetic ground state among collinear orders", "method": {"name": "r²SCAN", "program": "dft", "known_error": "On metals of V to Ni other than oxides and halides in our tests, it told rightly whether a magnet has a net moment or is an antiferromagnet in 82 of 96, made strong magnets' net moments 14% too large on average, and gave moments to 13 of 22 that have no magnetic order. Its competing phases and elements may have used any of our builds. Put on one zero, their energies agreed within 0.13 meV per atom in nine of ten, but about one magnetic run in fifty ended in another state."}, "notes": ["The moments are spins alone, and a site's is that within a sphere whose radius is about 0.4 of its atom's shortest bond.", "A label such as La2 counts that element's sites, in the structure's order.", "Plain r²SCAN's moments in the antiferromagnetic metals that we tested were about right where the measured ones are large, but 1 to 2 μB too high where those are about 2 μB or less. Plain r²SCAN also gives moments, small or large, to many metals that have no magnetic order."], "caution": "Some of these results are doubtful; see the notes after them.", "structure": {"cell": {"a": 19.047, "b": 4.448, "c": 14.419, "beta": 106.14}, "sites": [["La", "2a", 0, 0, 0], ["La", "4i", 0.0948, 0, 0.2771], ["La", "4i", 0.1322, 0, 0.8379], ["La", "4i", 0.2226, 0, 0.6071], ["La", "4i", 0.3481, 0, 0.8976], ["La", "4i", 0.4513, 0, 0.3721], ["Mn", "4i", 0.0635, 0, 0.4755], ["Mn", "4i", 0.245, 0, 0.0449], ["Ge", "4i", 0.2624, 0, 0.2308], ["Ge", "4i", 0.3692, 0, 0.5465], ["Ge", "4i", 0.4871, 0, 0.1502]], "relaxed_in": "r²SCAN", "starting_structure": "a guess, made by putting other elements into another crystal's structure, and relaxing or resizing it with learned potentials"}, "values": {"magnetic_order": "antiferromagnetic", "kind_of_order_is_decided_in_this_method": true, "net_moment_μB_per_formula_unit": 0.0, "site_moments_μB": {"La2": [0.15, -0.15], "La3": [0.04, -0.04], "La4": [0.04, -0.04], "La5": [0.13, -0.13], "La6": [0.26, -0.26], "Mn1": [3.7, -3.7], "Mn2": [3.81, -3.81], "Ge3": [0.03, -0.03]}, "list_of_orders": [{"order": "the ground state's order (spins opposed in all of the Mn2–Mn2 pairs at 2.68 Å, none of the Mn1–Mn2 pairs at 7.13 Å and none of the Mn1–Mn1 pairs at 7.27 Å)", "energy_meV_per_magnetic_atom": -38}, {"order": "spins opposed in none of the Mn2–Mn2 pairs at 2.68 Å, all of the Mn1–Mn2 pairs at 7.13 Å and all of the Mn1–Mn1 pairs at 7.27 Å", "energy_meV_per_magnetic_atom": -33}, {"order": "spins opposed in all of the Mn2–Mn2 pairs at 2.68 Å, half of the Mn1–Mn2 pairs at 7.13 Å and none of the Mn1–Mn1 pairs at 7.27 Å", "energy_meV_per_magnetic_atom": -24}, {"order": "parallel spins", "energy_meV_per_magnetic_atom": 0}]}, "ground_state": {"method": "r²SCAN", "program": "dft", "energy_above_hull_meV_per_atom": 35}, "notes_on_the_results": {"notes": ["By their coarse meshes of k-points, the list's energies can be several meV off.", "Spins are opposed in all of the Mn2–Mn2 pairs at 2.61 Å and in none of the Mn1–Mn1 pairs at 2.70 Å.", "This is the lowest state found from 20 collinear starts. The list's distances and energies, per Mn, are from rougher runs with fewer k-points, on the structure relaxed from parallel spins. With the two compared states relaxed and with the full k-points, this state lies 74 meV per Mn below parallel spins. The list leaves out further states, from −7.8 up."]}}